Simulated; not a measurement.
{"formula": "Y4Ru3Pd", "space_group": "P4/mmm", "property": "Bader charges", "method": {"name": "r²SCAN, with Bader's analysis of the density", "program": "our DFT code", "known_error": "In our tests on over 100 crystals, our DFT code's and VASP's mean charges of an element differed by 0.01 e in the median, and by about 0.3 e at most, in perchlorates, where our DFT code's match a calculation with all the electrons."}, "notes": ["Sites are numbered by element in the order of the structure's list, and are given only where an element's atoms differ by 0.05 e or more.", "A Bader charge is not an oxidation state: in a salt it's usually smaller, and in an alloy it also counts how the atoms share the space.", "Our own script averages the atoms' charges, and gives any maximum of the density on a bond between two like atoms of a non-metal or metalloid to those atoms.", "Electrons between the atoms, as in an electride, count as an atom's unless the density has a maximum there."], "structure": {"cell": {"a": 3.426, "c": 13.61}, "sites": [["Y", "2g", 0, 0, 0.1233], ["Y", "2g", 0, 0, 0.3682], ["Ru", "1c", 0.5, 0.5, 0], ["Ru", "2h", 0.5, 0.5, 0.2513], ["Pd", "1d", 0.5, 0.5, 0.5]], "relaxed_in": "r²SCAN", "starting_structure": "a guess, made by putting other elements into another crystal's structure, and relaxing or resizing it with learned potentials"}, "values": {"mean_charges_e": {"Y": 1.54, "Ru": -1.58, "Pd": -1.39}, "charges_of_unlike_sites_e": {"Ru1": -1.55, "Ru2": -1.6}, "mean_basin_volumes_Å3": {"Y": 14.6, "Ru": 25.3, "Pd": 25.4}}, "ground_state": {"method": "r²SCAN", "program": "our DFT code", "energy_above_hull_meV_per_atom": 12, "magnetic_order": "none"}, "run_times": {"this_property": ["Our DFT code, r²SCAN single point with Bader charges (8 atoms, 600 k-points): 28 s on 4 vCPUs (Intel Xeon)."]}}